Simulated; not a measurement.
{"material": "R-3m PtCoO₂(11-20) on P4₂/mnm CoF₂(100)", "family": "metals on semiconductors and insulators", "design": {"substrate": "CoF2", "film": "PtCoO2", "fit": 1}, "method": "One abrupt interface between two stoichiometric slabs in vacuum, at 0 K, with the film strained to the substrate. Indices are on the axes of each space group's standard setting. Each crystal was relaxed beforehand in r²SCAN+rVV10 in VASP. The learned potential PET-MAD ranked its faces and endings, and with D3 chose the arrangement, and but for magnetic metals and some other magnets set the film's thinning and inner displacements and each slab's far face, which DFT holds as they are. r²SCAN+rVV10 in our DFT code (PAW, 480 eV, dipole correction) relaxed up to 6 Å on each side of the interface, and the same atoms of each slab alone, for up to three pairs of endings. The values are those of the pair with the highest work of separation less the cost of its two cuts, which is the potential's less what the bare slabs gain in DFT. Band edges are those of the unstrained bulk crystals in HSE06, plus any spin–orbit shift from r²SCAN in VASP, lined up by the atoms' potentials in each slab's middle, and followed to the interface along any field there.", "check_against_measurements": {"summary": "The barriers were compared with published measurements on 249 pairs, whatever face was measured and with a pair's two barriers related by its measured gap, and were 0.45 eV off for electrons and 0.53 for holes (root mean square), with the largest misses on wide gaps. Their differences between two substrates under one metal beat predicting none, though for electrons only narrowly without the gaps of over 5 eV, but those between two metals on one substrate didn't: they were 0.44 eV off against 0.38, though 70% of those measured at 0.2 eV or more had the right sign. The works were compared with those of 62 pairs, mostly from liquid drops on ceramics or glass and then raised by 28% (the median by which the solid metals' calculated surface energies exceed their liquids' measured surface tensions), and were 0.76 J/m² too high on average, most of all on nitrides, SiC and diamond, and their differences were worse than predicting none (1.04 against 0.54 J/m²). The dipole is unchecked. Where two metals' barriers were calculated to differ by 0.65 eV or more, the measured difference was typically a third of that, so a ranking of metals is the calculation's, and may not hold in real contacts. The 25 electron barriers that were calculated at 0.6 eV or less, with 1.5 eV or more for holes, were 0.5 eV too low on average. About a fifth of the library was added after this comparison: most of its magnets, ordered alloys and semimetals, every crystal of over 24 atoms, and those with Pr, Nd or a noble gas. Eleven electron barriers with those metals, seven of them Cr's, were then 0.77 eV off, or 0.43 without Cr on BN, which was 2.2 eV too low. Three more were stopped unfinished.", "properties": {"electron barrier": {"bar": "missed, with an error in a change of substrate of 0.63 eV, against a bar of 0.40 and 1.31 for predicting no change", "least_change_taken_as_resolved": "0.65 eV"}, "hole barrier": {"bar": "missed, with an error in a change of substrate of 0.80 eV, against a bar of 0.40 and 1.71 for predicting no change", "least_change_taken_as_resolved": "0.8 eV"}}, "failed": {"a barrier's change between two metals on one substrate": "an error of 0.44 eV, against a bar of 0.40 and 0.38 for predicting no change", "work of separation": "an error in a change of 1.04 J/m², against a bar of 0.45 and 0.54 for predicting no change"}}, "known_limit": "Against measurements of liquid metals on crystals with a gap, this method's works of separation did worse than predicting no change. They are those of ideal, clean faces, and can be many times the measured ones, above all on diamond, SiC and nitrides.", "warnings": ["HSE06 can miss a magnet's gap by over 1 eV. It makes those of iron(III)'s and chromium(III)'s oxides too wide, and those of manganese(II)'s compounds too narrow.", "Nothing tests how far the two crystals would react in time, or whether this interface could be grown. Other faces, endings or oxygen contents can give very different values."], "caution": "Some of these results are doubtful; see the notes after them.", "substrate": {"formula": "CoF2", "space_group": "P4_2/mnm", "lattice_lengths_A": [4.632, 4.632, 3.179], "face": "(100)", "cells_in_the_ending": 1, "outer_planes_before_relaxing": "F, Co at 0.9 Å, F at 1.8 Å, F at 2.3 Å", "on_the_relaxed_bare_face": "each element's outermost atom lies at a depth of 0.0 Å for F and 1.0 Å for Co", "space_group_note": "The group is that without the spins. The cell was relaxed in a magnetic order of lower symmetry.", "hse06_gap_eV": 4.97, "r2scan_rvv10_gap_without_spin_orbit_coupling_eV": 1.71, "spin_orbit_coupling_included": false, "bare_ionisation_energy_eV": 8.06, "bare_electron_affinity_eV": 3.1}, "film": {"formula": "PtCoO2", "space_group": "R-3m", "lattice_lengths_A": [2.815, 2.815, 17.819], "face": "(11-20)", "cells_in_the_ending": 1, "outer_planes_before_relaxing": "PtCoO₂, PtCoO₂ at 1.4 Å, PtCoO₂ at 2.8 Å", "on_the_relaxed_bare_face": "each element's outermost atom lies at a depth of 0.0 Å for O, 0.1 Å for Co and 0.2 Å for Pt", "note": "The lattice lengths are the unstrained crystal's, and the bare levels the strained film's.", "bare_work_function_eV": 4.89}, "fit": "2 cells of PtCoO₂(11-20) on 4 of CoF₂(100), with [1-10-1] along [001], in 58.9 Å² and 168 atoms; the film is strained by +4.5% and −2.8% in the plane and −0.5% along its normal", "values": {"electron_barrier_eV": 3.21, "hole_barrier_eV": 1.76, "work_of_separation_J_per_m2": 1.8, "shortest_distance_across_A": 1.87, "interface_dipole_eV": -1.41}, "standard_errors": {}, "definitions": {"electron_barrier_eV": "The substrate's conduction edge less the Fermi level.", "hole_barrier_eV": "The Fermi level less the substrate's valence edge.", "work_of_separation_J_per_m2": "The energy to part the interface into two relaxed slabs, with the film still strained.", "shortest_distance_across_A": "The shortest distance between an atom of the substrate and one of the film.", "interface_dipole_eV": "How far joining raises the film's levels against the substrate's, from where a common vacuum level puts them."}, "search": ["the learned potential PET-MAD, with D3's dispersion, relaxed 32 placings, and has a work of separation of 1.56 J/m² for this one", "CoF₂ ends, before relaxing and in one cell of its face, in F, Co at 0.9 Å, F at 1.8 Å, F at 2.3 Å", "PtCoO₂ ends, before relaxing and in one cell of its face, in PtCoO₂, PtCoO₂ at 1.4 Å, PtCoO₂ at 2.8 Å", "the potential has no spin, and was given Zn in place of Co"], "other_endings": [], "bonding": "shortest distance across 1.87 Å (Co–F, the film's atom first); contacts within 1.17 times their covalent radii and 0.7 Å of both atoms' shortest: Co–F 6.8 per nm² at 1.87–1.88 Å, O–Co 6.8 per nm² at 2.05–2.21 Å, Pt–Co 3.4 per nm² at 2.52–2.55 Å", "magnetism": ["bulk CoF₂ is antiferromagnetic, with 2.7 µB on Co, which came lowest from 7 collinear starts in VASP's r²SCAN before it was relaxed; longer and non-collinear orders weren't tried, and the real crystal's may differ", "in our DFT code's spheres, which differ from VASP's, its magnetic atoms nearest the interface have 2.4 to 2.6 µB on Co, against 2.5 µB on Co at the bare face; inside the slab they have 2.6 µB on Co", "CoF₂'s cells are counted as magnetic ones, and its slab's moments needn't cancel", "with spins started as in the bulk, the joined cell has 0.1 µB, and its parts 0.0"], "moments_of_the_structures_atoms_bohr_magnetons": [-0.09, -2.53, -0.01, 0.02, 2.58, 0.02, -0.02, -2.58, -0.02, 0.02, 2.58, 0.02, -0.02, -2.58, -0.02, 0.02, 2.57, 0.02, -0.03, -2.6, -0.04, 0.04, 2.42, 0.05, -0.09, -2.53, -0.01, 0.02, 2.58, 0.02, -0.02, -2.58, -0.02, 0.02, 2.58, 0.02, -0.02, -2.58, -0.02, 0.02, 2.58, 0.02, -0.03, -2.59, -0.03, 0.02, 2.55, 0.06, -0.09, -2.53, -0.01, 0.02, 2.58, 0.02, -0.02, -2.58, -0.02, 0.02, 2.58, 0.02, -0.02, -2.58, -0.02, 0.02, 2.58, 0.02, -0.02, -2.58, -0.01, 0.04, 2.55, 0.03, -0.09, -2.53, -0.01, 0.02, 2.58, 0.02, -0.02, -2.58, -0.02, 0.02, 2.58, 0.02, -0.02, -2.58, -0.02, 0.02, 2.59, 0.02, -0.02, -2.59, -0.1, 0.02, 2.44, 0.05, 0.41, -0.04, -0.09, -0.09, -0.03, -0.03, 0.01, 0.0, -0.01, 0.01, 0.0, 0.0, 0.0, -0.0, -0.0, -0.0, 0.0, -0.01, 0.0, 0.0, 0.0, 0.02, -0.0, 0.0, -0.0, -0.03, 0.0, 0.0, 0.02, 0.03, -0.0, -0.0, 0.0, 0.05, 0.03, 0.04, 0.41, -0.03, -0.09, -0.09, -0.03, -0.03, 0.0, 0.0, -0.01, 0.02, 0.0, 0.0, 0.0, -0.01, -0.0, -0.0, 0.0, -0.01, 0.0, 0.0, 0.0, 0.02, -0.0, 0.0, 0.0, -0.04, -0.0, -0.0, 0.0, 0.03, -0.0, 0.0, -0.0, 0.04, 0.04, 0.04], "structure": {"cell_A": [[-6.358, 0.0, 0.0], [-3.179, -9.263, 0.0], [0.0, 0.0, 44.8]], "symbols": "F Co F F Co F F Co F F Co F F Co F F Co F F Co F F Co F F Co F F Co F F Co F F Co F F Co F F Co F F Co F F Co F F Co F F Co F F Co F F Co F F Co F F Co F F Co F F Co F F Co F F Co F F Co F F Co F F Co F F Co F F Co F F Co F Co Pt O O Co Pt O O Co Pt O O Co Pt O O Co Pt O O Co Pt O O Co Pt O O Co Pt O O Co Pt O O Co Pt O O Co Pt O O Co Pt O O Co Pt O O Co Pt O O Co Pt O O Co Pt O O Co Pt O O Co Pt O O", "substrate_atoms": 96, "positions_from_the_learned_potential_A": [[-6.36, -2.94, 7.14], [-4.77, -2.36, 8.1], [-6.36, -1.3, 8.98], [-4.77, -3.67, 9.6], [-3.18, -9.26, 10.48], [-4.77, -0.93, 11.38], [-6.36, -3.24, 11.91], [-4.77, -2.32, 12.82], [-6.36, -1.41, 13.73], [-4.77, -3.72, 14.22], [-0.0, -0.0, 15.13], [-4.77, -0.91, 16.04], [-6.36, -3.23, 16.54], [-4.77, -2.32, 17.45], [-6.36, -1.41, 18.36], [-4.77, -3.72, 18.85], [0.0, 0.0, 19.76], [-4.76, -0.95, 20.68], [-6.35, -3.27, 21.31], [-4.73, -2.32, 22.12], [-6.24, -1.34, 23.12], [-4.79, -3.75, 23.64], [-6.39, -4.77, 24.38], [-3.86, -1.84, 25.29], [-3.18, -2.94, 7.14], [-1.59, -2.36, 8.1], [-3.18, -1.3, 8.98], [-1.59, -3.67, 9.6], [-6.36, -9.26, 10.48], [-1.59, -0.93, 11.38], [-3.18, -3.24, 11.91], [-1.59, -2.32, 12.82], [-3.18, -1.41, 13.73], [-1.59, -3.72, 14.22], [-3.18, -0.0, 15.13], [-1.59, -0.91, 16.04], [-3.18, -3.23, 16.54], [-1.59, -2.32, 17.45], [-3.18, -1.41, 18.36], [-1.59, -3.72, 18.85], [-3.18, 0.0, 19.76], [-1.58, -0.94, 20.69], [-3.15, -3.27, 21.29], [-1.53, -2.29, 22.14], [-3.12, -1.3, 22.94], [-1.59, -3.65, 23.72], [-3.25, -3.87, 24.89], [-1.38, -1.14, 25.22], [-6.36, -7.57, 7.14], [-4.77, -6.99, 8.1], [-6.36, -5.93, 8.98], [-4.77, -8.3, 9.6], [-6.36, -4.63, 10.48], [-4.77, -5.56, 11.38], [-6.36, -7.87, 11.91], [-4.77, -6.95, 12.82], [-6.36, -6.04, 13.73], [-4.77, -8.35, 14.22], [-6.36, -4.63, 15.13], [-4.77, -5.54, 16.04], [-6.36, -7.86, 16.54], [-4.77, -6.95, 17.45], [-6.36, -6.04, 18.36], [-4.77, -8.35, 18.85], [-6.36, -4.63, 19.76], [-4.79, -5.56, 20.63], [-6.38, -7.92, 21.28], [-4.78, -6.91, 22.08], [-6.46, -5.97, 22.88], [-4.74, -8.33, 23.59], [-6.27, -9.22, 24.44], [-5.49, -6.34, 25.23], [-3.18, -7.57, 7.14], [-7.95, -6.99, 8.1], [-3.18, -5.93, 8.98], [-7.95, -8.3, 9.6], [-3.18, -4.63, 10.48], [-7.95, -5.56, 11.38], [-3.18, -7.87, 11.91], [-7.95, -6.95, 12.82], [-3.18, -6.04, 13.73], [-7.95, -8.35, 14.22], [-3.18, -4.63, 15.13], [-7.95, -5.54, 16.04], [-3.18, -7.86, 16.54], [-7.95, -6.95, 17.45], [-3.18, -6.04, 18.36], [-7.95, -8.35, 18.85], [-3.18, -4.63, 19.76], [-7.94, -5.57, 20.61], [-3.2, -7.98, 21.25], [-8.03, -6.94, 22.06], [-3.21, -6.05, 22.86], [-7.92, -8.32, 23.75], [-3.2, -9.12, 24.55], [-2.8, -5.76, 25.33], [-4.18, -6.14, 37.61], [-8.15, -8.46, 37.48], [-3.69, -7.92, 37.65], [-6.26, -8.99, 37.66], [-4.97, -8.46, 36.37], [-7.36, -6.14, 36.32], [-1.36, -1.01, 36.32], [-5.41, -6.64, 36.31], [-4.18, -6.14, 34.91], [-8.15, -8.46, 34.84], [-3.77, -7.99, 34.91], [-6.18, -8.93, 34.91], [-4.97, -8.46, 33.53], [-7.36, -6.14, 33.5], [-1.39, -1.04, 33.52], [-5.38, -6.62, 33.52], [-4.18, -6.14, 32.13], [-8.15, -8.46, 32.13], [-3.77, -7.99, 32.13], [-6.18, -8.92, 32.13], [-4.98, -8.46, 30.72], [-7.36, -6.14, 30.74], [-1.39, -1.03, 30.74], [-5.38, -6.62, 30.73], [-4.18, -6.15, 29.33], [-8.15, -8.45, 29.4], [-3.78, -7.99, 29.33], [-6.18, -8.93, 29.34], [-4.97, -8.46, 27.86], [-7.35, -6.13, 27.95], [-1.38, -1.03, 27.94], [-5.38, -6.62, 27.91], [-4.17, -6.13, 26.54], [-8.18, -8.48, 26.72], [-3.72, -7.97, 26.53], [-6.26, -8.97, 26.52], [-2.59, -1.51, 37.61], [-6.56, -3.83, 37.48], [-2.1, -3.29, 37.65], [-4.67, -4.36, 37.66], [-3.38, -3.83, 36.37], [-5.77, -1.51, 36.32], [-2.95, -5.65, 36.32], [-3.82, -2.01, 36.31], [-2.59, -1.51, 34.91], [-6.57, -3.83, 34.84], [-2.18, -3.35, 34.91], [-4.59, -4.3, 34.91], [-3.38, -3.83, 33.53], [-5.77, -1.51, 33.5], [-2.98, -5.67, 33.52], [-3.79, -1.99, 33.52], [-2.59, -1.51, 32.13], [-6.56, -3.83, 32.13], [-2.18, -3.36, 32.13], [-4.59, -4.29, 32.13], [-3.38, -3.83, 30.73], [-5.77, -1.51, 30.75], [-2.98, -5.67, 30.73], [-3.79, -1.99, 30.74], [-2.59, -1.51, 29.35], [-6.56, -3.82, 29.42], [-2.17, -3.35, 29.36], [-4.58, -4.31, 29.36], [-3.38, -3.84, 27.93], [-5.76, -1.51, 27.96], [-2.97, -5.68, 27.94], [-3.78, -2.0, 27.96], [-2.58, -1.53, 26.61], [-6.55, -3.83, 26.71], [-2.13, -3.35, 26.59], [-4.61, -4.3, 26.57]], "relaxed_positions_A": [[-6.36, -2.94, 7.14], [-4.77, -2.36, 8.1], [-6.36, -1.3, 8.98], [-4.77, -3.67, 9.6], [-3.18, -9.26, 10.48], [-4.77, -0.93, 11.38], [-6.36, -3.24, 11.91], [-4.77, -2.32, 12.82], [-6.36, -1.41, 13.73], [-4.77, -3.72, 14.22], [0.0, 0.0, 15.13], [-4.77, -0.91, 16.04], [-6.36, -3.23, 16.54], [-4.77, -2.32, 17.45], [-6.36, -1.41, 18.36], [-4.77, -3.72, 18.85], [0.0, 0.0, 19.76], [-4.76, -0.95, 20.66], [-6.35, -3.26, 21.28], [-4.74, -2.3, 22.15], [-6.25, -1.3, 23.08], [-4.83, -3.75, 23.64], [-6.46, -4.79, 24.36], [-3.86, -1.87, 25.25], [-3.18, -2.94, 7.14], [-1.59, -2.36, 8.1], [-3.18, -1.3, 8.98], [-1.59, -3.67, 9.6], [-6.36, -9.26, 10.48], [-1.59, -0.93, 11.38], [-3.18, -3.24, 11.91], [-1.59, -2.32, 12.82], [-3.18, -1.41, 13.73], [-1.59, -3.72, 14.22], [-3.18, 0.0, 15.13], [-1.59, -0.91, 16.04], [-3.18, -3.23, 16.54], [-1.59, -2.32, 17.45], [-3.18, -1.41, 18.36], [-1.59, -3.72, 18.85], [-3.18, 0.0, 19.76], [-1.57, -0.95, 20.66], [-3.15, -3.25, 21.26], [-1.54, -2.26, 22.17], [-3.14, -1.25, 22.91], [-1.58, -3.61, 23.71], [-3.28, -3.87, 24.9], [-1.43, -1.14, 25.17], [-6.36, -7.57, 7.14], [-4.77, -6.99, 8.1], [-6.36, -5.93, 8.98], [-4.77, -8.3, 9.6], [-6.36, -4.63, 10.48], [-4.77, -5.56, 11.38], [-6.36, -7.87, 11.91], [-4.77, -6.95, 12.82], [-6.36, -6.04, 13.73], [-4.77, -8.35, 14.22], [-6.36, -4.63, 15.13], [-4.77, -5.54, 16.04], [-6.36, -7.86, 16.54], [-4.77, -6.95, 17.45], [-6.36, -6.04, 18.36], [-4.77, -8.35, 18.85], [-6.36, -4.63, 19.76], [-4.78, -5.58, 20.6], [-6.38, -7.91, 21.24], [-4.77, -6.92, 22.08], [-6.45, -5.96, 22.82], [-4.73, -8.32, 23.54], [-6.28, -9.16, 24.46], [-5.47, -6.31, 25.17], [-3.18, -7.57, 7.14], [-7.95, -6.99, 8.1], [-3.18, -5.93, 8.98], [-7.95, -8.3, 9.6], [-3.18, -4.63, 10.48], [-7.95, -5.56, 11.38], [-3.18, -7.87, 11.91], [-7.95, -6.95, 12.82], [-3.18, -6.04, 13.73], [-7.95, -8.35, 14.22], [-3.18, -4.63, 15.13], [-7.95, -5.54, 16.04], [-3.18, -7.86, 16.54], [-7.95, -6.95, 17.45], [-3.18, -6.04, 18.36], [-7.95, -8.35, 18.85], [-3.18, -4.63, 19.76], [-7.95, -5.6, 20.59], [-3.21, -7.95, 21.21], [-8.02, -6.97, 22.06], [-3.21, -5.99, 22.79], [-7.94, -8.27, 23.67], [-3.19, -9.13, 24.64], [-2.79, -5.74, 25.29], [-4.17, -6.14, 37.61], [-8.14, -8.46, 37.48], [-3.68, -7.92, 37.65], [-6.25, -8.99, 37.65], [-4.97, -8.46, 36.36], [-7.35, -6.14, 36.31], [-1.36, -1.01, 36.31], [-5.4, -6.64, 36.31], [-4.17, -6.14, 34.9], [-8.15, -8.46, 34.84], [-3.77, -7.99, 34.9], [-6.17, -8.93, 34.9], [-4.97, -8.46, 33.52], [-7.35, -6.14, 33.49], [-1.38, -1.04, 33.52], [-5.37, -6.62, 33.51], [-4.17, -6.14, 32.13], [-8.15, -8.46, 32.13], [-3.77, -7.99, 32.13], [-6.17, -8.92, 32.13], [-4.97, -8.46, 30.71], [-7.35, -6.15, 30.74], [-1.37, -1.03, 30.73], [-5.38, -6.62, 30.72], [-4.17, -6.15, 29.31], [-8.15, -8.46, 29.39], [-3.77, -7.99, 29.32], [-6.17, -8.93, 29.33], [-4.96, -8.46, 27.84], [-7.34, -6.14, 27.94], [-1.37, -1.04, 27.93], [-5.37, -6.62, 27.89], [-4.16, -6.14, 26.51], [-8.17, -8.49, 26.69], [-3.73, -8.0, 26.47], [-6.24, -8.97, 26.5], [-2.59, -1.51, 37.61], [-6.56, -3.83, 37.48], [-2.09, -3.29, 37.65], [-4.66, -4.36, 37.65], [-3.38, -3.83, 36.36], [-5.76, -1.51, 36.31], [-2.94, -5.65, 36.31], [-3.81, -2.01, 36.31], [-2.58, -1.51, 34.9], [-6.56, -3.83, 34.84], [-2.18, -3.35, 34.9], [-4.58, -4.3, 34.9], [-3.38, -3.83, 33.52], [-5.76, -1.51, 33.49], [-2.97, -5.67, 33.52], [-3.78, -1.99, 33.51], [-2.58, -1.51, 32.13], [-6.56, -3.83, 32.13], [-2.18, -3.36, 32.13], [-4.58, -4.29, 32.13], [-3.38, -3.83, 30.73], [-5.76, -1.51, 30.74], [-2.97, -5.67, 30.73], [-3.79, -1.99, 30.73], [-2.58, -1.51, 29.34], [-6.55, -3.83, 29.4], [-2.16, -3.35, 29.35], [-4.58, -4.31, 29.35], [-3.37, -3.84, 27.92], [-5.76, -1.52, 27.95], [-2.96, -5.69, 27.93], [-3.79, -2.0, 27.96], [-2.59, -1.53, 26.59], [-6.55, -3.84, 26.69], [-2.14, -3.36, 26.57], [-4.59, -4.3, 26.55]], "largest_force_eV_per_A": 0.043}, "notes_on_the_results": {"warnings": ["CoF₂'s d shells can be filled in several ways of nearly equal energy, and no lower one was sought, in the bulk or in a slab. Its gap and the work are less sure for that.", "The joined cell has rearranged, moving an atom of F in CoF₂ by 1.3 Å, and another search could end elsewhere.", "The crystals have begun to react or mix, and the values include that. These atoms have lost at least half of their shortest bonds to their own crystal, and are bonded to the other: 2 F of CoF₂ (from Co to Co)."]}, "run_times": ["structure search with the learned potential PET-MAD and D3 (168 atoms): 398 s on 16 vCPUs (AMD EPYC).", "r²SCAN+rVV10 potentials and edges of a bulk crystal in our DFT code (6 atoms): 6 s on 16 vCPUs (AMD EPYC).", "HSE06 band edges of a bulk crystal in our DFT code (6 atoms): 8 s on 16 vCPUs (AMD EPYC).", "r²SCAN+rVV10 relaxation of a slab in our DFT code, 3 runs (72 to 168 atoms): 118 to 4,149 s each on 16 vCPUs (AMD EPYC).", "r²SCAN+rVV10 single point of a slab in our DFT code, 2 runs (96 to 168 atoms): 259 to 1,368 s each on 60 vCPUs (Intel Xeon).", "r²SCAN+rVV10 single point of a slab in our DFT code (72 atoms): 84 s on 16 vCPUs (Intel Xeon)."]}